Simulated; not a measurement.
{"material": "Fm-3m Au(100) on P2₁/c HfO₂(11-1)", "family": "metals on semiconductors and insulators", "design": {"substrate": "HfO2", "film": "Au", "fit": 1}, "method": "One abrupt interface between two stoichiometric slabs in vacuum, at 0 K, with the film strained to the substrate. Indices are on the axes of each space group's standard setting. Each crystal was relaxed beforehand in r²SCAN+rVV10 in VASP. The learned potential PET-MAD ranked its faces and endings, and with D3 chose the arrangement, and but for magnetic metals and some other magnets set the film's thinning and inner displacements and each slab's far face, which DFT holds as they are. r²SCAN+rVV10 in our DFT code (PAW, 480 eV, dipole correction) relaxed up to 6 Å on each side of the interface, and the same atoms of each slab alone, for up to three pairs of endings. The values are those of the pair with the highest work of separation less the cost of its two cuts, which is the potential's less what the bare slabs gain in DFT. Band edges are those of the unstrained bulk crystals in HSE06, plus any spin–orbit shift from r²SCAN in VASP, lined up by the atoms' potentials in each slab's middle, and followed to the interface along any field there.", "check_against_measurements": {"summary": "The barriers were compared with published measurements on 249 pairs, whatever face was measured and with a pair's two barriers related by its measured gap, and were 0.45 eV off for electrons and 0.53 for holes (root mean square), with the largest misses on wide gaps. Their differences between two substrates under one metal beat predicting none, though for electrons only narrowly without the gaps of over 5 eV, but those between two metals on one substrate didn't: they were 0.44 eV off against 0.38, though 70% of those measured at 0.2 eV or more had the right sign. The works were compared with those of 62 pairs, mostly from liquid drops on ceramics or glass and then raised by 28% (the median by which the solid metals' calculated surface energies exceed their liquids' measured surface tensions), and were 0.76 J/m² too high on average, most of all on nitrides, SiC and diamond, and their differences were worse than predicting none (1.04 against 0.54 J/m²). The dipole is unchecked. Where two metals' barriers were calculated to differ by 0.65 eV or more, the measured difference was typically a third of that, so a ranking of metals is the calculation's, and may not hold in real contacts. The 25 electron barriers that were calculated at 0.6 eV or less, with 1.5 eV or more for holes, were 0.5 eV too low on average. About a fifth of the library was added after this comparison: most of its magnets, ordered alloys and semimetals, every crystal of over 24 atoms, and those with Pr, Nd or a noble gas. Eleven electron barriers with those metals, seven of them Cr's, were then 0.77 eV off, or 0.43 without Cr on BN, which was 2.2 eV too low. Three more were stopped unfinished.", "properties": {"electron barrier": {"bar": "missed, with an error in a change of substrate of 0.63 eV, against a bar of 0.40 and 1.31 for predicting no change", "least_change_taken_as_resolved": "0.65 eV"}, "hole barrier": {"bar": "missed, with an error in a change of substrate of 0.80 eV, against a bar of 0.40 and 1.71 for predicting no change", "least_change_taken_as_resolved": "0.8 eV"}}, "failed": {"a barrier's change between two metals on one substrate": "an error of 0.44 eV, against a bar of 0.40 and 0.38 for predicting no change", "work of separation": "an error in a change of 1.04 J/m², against a bar of 0.45 and 0.54 for predicting no change"}}, "warnings": ["Nothing tests how far the two crystals would react in time, or whether this interface could be grown. Other faces, endings or oxygen contents can give very different values."], "caution": "Some of these results are doubtful; see the notes after them.", "substrate": {"formula": "HfO2", "space_group": "P2_1/c", "lattice_lengths_A": [5.093, 5.17, 5.267], "face": "(11-1)", "cells_in_the_ending": 1, "outer_planes_before_relaxing": "O, O₂ at 0.5 Å, Hf₂O at 1.0 Å, Hf₂O at 1.4 Å", "on_the_relaxed_bare_face": "each element's outermost atom lies at a depth of 0.0 Å for O and 0.9 Å for Hf", "hse06_gap_eV": 5.67, "r2scan_rvv10_gap_without_spin_orbit_coupling_eV": 4.57, "spin_orbit_coupling_included": true, "bare_ionisation_energy_eV": 7.94, "bare_electron_affinity_eV": 2.28}, "film": {"formula": "Au", "space_group": "Fm-3m", "lattice_lengths_A": [4.112, 4.112, 4.112], "face": "(100)", "cells_in_the_ending": 1, "outer_planes_before_relaxing": "Au, Au at 2.1 Å", "note": "The lattice lengths are the unstrained crystal's, and the bare levels the strained film's.", "bare_work_function_eV": 5.17}, "fit": "10 cells of Au(100) on 2 of HfO₂(11-1), with [01-3] along [101], in 87.2 Å² and 204 atoms; the film is strained by +3.4% and −0.2% in the plane and −2.9% along its normal", "values": {"electron_barrier_eV": 2.45, "hole_barrier_eV": 3.22, "work_of_separation_J_per_m2": 0.85, "shortest_distance_across_A": 2.19, "interface_dipole_eV": 0.44}, "standard_errors": {}, "definitions": {"electron_barrier_eV": "The substrate's conduction edge less the Fermi level.", "hole_barrier_eV": "The Fermi level less the substrate's valence edge.", "work_of_separation_J_per_m2": "The energy to part the interface into two relaxed slabs, with the film still strained.", "shortest_distance_across_A": "The shortest distance between an atom of the substrate and one of the film.", "interface_dipole_eV": "How far joining raises the film's levels against the substrate's, from where a common vacuum level puts them."}, "search": ["the learned potential PET-MAD, with D3's dispersion, relaxed 32 placings, and has a work of separation of 0.82 J/m² for this one", "HfO₂ ends, before relaxing and in one cell of its face, in O, O₂ at 0.5 Å, Hf₂O at 1.0 Å, Hf₂O at 1.4 Å"], "other_endings": [], "bonding": "shortest distance across 2.19 Å (Au–O, the film's atom first); contacts within 1.17 times their covalent radii and 0.7 Å of both atoms' shortest: Au–O 2.3 per nm² at 2.19–2.25 Å, Au–Hf 9.2 per nm² at 3.04–3.56 Å", "structure": {"cell_A": [[6.701, 0.0, 0.0], [-0.268, 13.012, 0.0], [0.0, 0.0, 43.2]], "symbols": "O O O Hf O Hf Hf O Hf O O O O O O Hf O Hf Hf O Hf O O O O O O Hf O Hf Hf O Hf O O O O O O Hf O Hf Hf O Hf O O O O O O Hf O Hf Hf O Hf O O O O O O Hf O Hf Hf O Hf O O O O O O Hf O Hf Hf O Hf O O O O O O Hf O Hf Hf O Hf O O O O O O Hf O Hf Hf O Hf O O O O O O Hf O Hf Hf O Hf O O O O O O Hf O Hf Hf O Hf O O O O O O Hf O Hf Hf O Hf O O O Au Au Au Au Au Au Au Au Au Au Au Au Au Au Au Au Au Au Au Au Au Au Au Au Au Au Au Au Au Au Au Au Au Au Au Au Au Au Au Au Au Au Au Au Au Au Au Au Au Au Au Au Au Au Au Au Au Au Au Au", "substrate_atoms": 144, "positions_from_the_learned_potential_A": [[4.36, 2.14, 6.54], [1.39, 1.3, 6.99], [6.09, 4.48, 7.09], [6.1, 2.25, 7.44], [5.95, 0.16, 7.49], [4.46, 5.87, 7.71], [1.16, 5.16, 8.0], [3.08, 4.29, 7.65], [2.99, 2.24, 7.97], [3.2, 0.11, 8.5], [1.01, 3.19, 8.7], [4.91, 2.4, 9.03], [4.22, 6.13, 9.67], [1.46, 5.44, 10.06], [2.74, 2.02, 10.27], [6.17, 6.36, 10.6], [5.99, 4.32, 10.75], [1.23, 3.39, 10.84], [4.69, 2.76, 11.03], [6.63, 1.84, 11.14], [2.94, 6.34, 11.3], [3.19, 4.17, 11.6], [4.45, 0.74, 11.81], [4.88, 6.46, 12.18], [1.02, 3.81, 12.85], [4.93, 3.02, 13.22], [2.71, 6.12, 13.43], [2.96, 3.93, 13.74], [2.76, 1.91, 13.88], [4.7, 1.02, 14.0], [1.47, 0.35, 14.17], [-0.08, 5.97, 14.29], [6.43, 3.94, 14.43], [-0.03, 1.76, 14.74], [4.45, 4.85, 14.95], [1.66, 4.06, 15.32], [4.5, 1.42, 15.99], [1.71, 0.63, 16.36], [6.19, 3.72, 16.57], [6.44, 1.54, 16.88], [2.76, 6.02, 17.02], [4.7, 5.13, 17.14], [1.47, 4.46, 17.31], [3.4, 3.57, 17.43], [3.21, 1.55, 17.57], [-0.03, 5.87, 17.88], [1.23, 2.46, 18.09], [5.15, 1.66, 18.46], [4.5, 5.53, 19.13], [1.7, 4.74, 19.51], [2.97, 1.31, 19.71], [6.43, 5.65, 20.01], [6.23, 3.63, 20.18], [1.47, 2.72, 20.28], [4.94, 2.07, 20.45], [0.17, 1.16, 20.55], [3.21, 5.64, 20.71], [3.43, 3.46, 21.03], [4.71, 0.05, 21.27], [5.15, 5.84, 21.63], [1.25, 3.09, 22.29], [5.18, 2.29, 22.61], [2.96, 5.37, 22.82], [3.22, 3.22, 23.21], [3.08, 1.19, 23.55], [5.01, 0.3, 23.35], [4.92, 6.13, 23.6], [0.23, 5.31, 23.83], [0.03, 3.21, 23.89], [0.17, 1.02, 24.11], [4.77, 4.16, 24.22], [1.88, 3.34, 24.76], [0.87, 8.64, 6.54], [4.61, 7.81, 6.99], [2.6, 10.99, 7.09], [2.61, 8.76, 7.44], [2.46, 6.66, 7.49], [0.97, 12.38, 7.71], [4.37, 11.67, 8.0], [6.29, 10.79, 7.65], [6.2, 8.75, 7.97], [6.42, 6.61, 8.5], [4.22, 9.7, 8.7], [1.43, 8.91, 9.03], [0.74, 12.64, 9.67], [4.67, 11.94, 10.06], [5.95, 8.53, 10.27], [2.68, 12.87, 10.6], [2.51, 10.83, 10.75], [4.45, 9.9, 10.84], [1.2, 9.27, 11.03], [3.14, 8.35, 11.14], [6.16, 12.84, 11.3], [6.41, 10.67, 11.6], [0.97, 7.25, 11.81], [1.39, 12.96, 12.18], [4.24, 10.32, 12.85], [1.45, 9.53, 13.22], [5.93, 12.62, 13.43], [6.17, 10.44, 13.74], [5.98, 8.41, 13.88], [1.21, 7.53, 14.0], [4.68, 6.86, 14.17], [3.14, 12.47, 14.29], [2.94, 10.45, 14.43], [3.19, 8.26, 14.74], [0.97, 11.36, 14.95], [4.88, 10.57, 15.32], [1.02, 7.92, 15.99], [4.93, 7.13, 16.36], [2.71, 10.23, 16.57], [2.96, 8.04, 16.88], [5.98, 12.52, 17.02], [1.21, 11.63, 17.14], [4.68, 10.96, 17.31], [-0.08, 10.08, 17.43], [6.43, 8.05, 17.57], [3.19, 12.37, 17.88], [4.45, 8.96, 18.09], [1.66, 8.17, 18.46], [1.02, 12.03, 19.13], [4.92, 11.25, 19.51], [6.19, 7.82, 19.71], [2.95, 12.15, 20.0], [2.75, 10.14, 20.17], [4.68, 9.23, 20.27], [1.45, 8.58, 20.45], [3.38, 7.67, 20.55], [6.42, 12.15, 20.7], [-0.05, 9.96, 21.02], [1.22, 6.56, 21.27], [1.66, 12.35, 21.62], [4.47, 9.6, 22.27], [1.68, 8.81, 22.61], [6.17, 11.87, 22.81], [6.42, 9.72, 23.21], [6.29, 7.7, 23.53], [1.52, 6.82, 23.34], [1.44, 12.63, 23.59], [3.43, 11.8, 23.77], [3.23, 9.72, 23.86], [3.36, 7.54, 24.11], [1.26, 10.67, 24.26], [5.08, 9.84, 24.74], [4.66, 11.08, 36.66], [2.66, 10.43, 34.68], [4.66, 11.09, 32.67], [2.67, 10.44, 30.66], [4.68, 11.06, 28.62], [2.62, 10.42, 26.77], [6.21, 0.67, 36.66], [4.21, 0.02, 34.68], [6.21, 0.68, 32.67], [4.23, 0.03, 30.67], [6.22, 0.68, 28.66], [4.28, 0.04, 26.61], [1.95, 12.38, 36.66], [-0.05, 11.73, 34.68], [1.95, 12.39, 32.67], [-0.05, 11.74, 30.68], [1.99, 12.39, 28.69], [-0.04, 11.78, 26.73], [4.79, 4.57, 36.66], [2.79, 3.92, 34.68], [4.79, 4.58, 32.67], [2.79, 3.93, 30.67], [4.77, 4.55, 28.61], [2.86, 3.94, 26.67], [0.8, 3.27, 36.66], [5.5, 2.62, 34.68], [0.8, 3.28, 32.67], [5.51, 2.63, 30.65], [0.82, 3.28, 28.63], [5.58, 2.59, 26.66], [3.5, 1.97, 36.66], [1.51, 1.32, 34.68], [3.51, 1.98, 32.67], [1.51, 1.34, 30.67], [3.52, 1.97, 28.65], [1.61, 1.22, 26.68], [6.08, 7.18, 36.66], [4.08, 6.52, 34.68], [6.08, 7.18, 32.67], [4.09, 6.52, 30.66], [6.11, 7.2, 28.67], [4.15, 6.51, 26.66], [2.08, 5.88, 36.66], [0.08, 5.22, 34.68], [2.09, 5.88, 32.67], [0.07, 5.23, 30.64], [2.11, 5.86, 28.65], [0.08, 5.28, 26.68], [0.66, 9.78, 36.66], [5.37, 9.13, 34.68], [0.67, 9.79, 32.67], [5.37, 9.13, 30.68], [0.68, 9.77, 28.71], [5.6, 9.01, 26.67], [3.37, 8.48, 36.66], [1.37, 7.83, 34.68], [3.37, 8.48, 32.67], [1.4, 7.81, 30.67], [3.43, 8.47, 28.65], [1.5, 7.78, 26.62]], "relaxed_positions_A": [[4.36, 2.14, 6.54], [1.39, 1.3, 6.99], [6.09, 4.48, 7.09], [6.1, 2.25, 7.44], [5.95, 0.16, 7.49], [4.46, 5.87, 7.71], [1.16, 5.16, 8.0], [3.08, 4.29, 7.65], [2.99, 2.24, 7.97], [3.2, 0.11, 8.5], [1.01, 3.19, 8.7], [4.91, 2.4, 9.03], [4.22, 6.13, 9.67], [1.46, 5.44, 10.06], [2.74, 2.02, 10.27], [6.17, 6.36, 10.6], [5.99, 4.32, 10.75], [1.23, 3.39, 10.84], [4.69, 2.76, 11.03], [6.63, 1.84, 11.14], [2.94, 6.34, 11.3], [3.19, 4.17, 11.6], [4.45, 0.74, 11.81], [4.88, 6.46, 12.18], [1.02, 3.81, 12.85], [4.93, 3.02, 13.22], [2.71, 6.12, 13.43], [2.96, 3.93, 13.74], [2.76, 1.91, 13.88], [4.7, 1.02, 14.0], [1.47, 0.35, 14.17], [-0.08, 5.97, 14.29], [6.43, 3.94, 14.43], [-0.03, 1.76, 14.74], [4.45, 4.85, 14.95], [1.66, 4.06, 15.32], [4.5, 1.42, 15.99], [1.71, 0.63, 16.36], [6.19, 3.72, 16.57], [6.44, 1.54, 16.88], [2.76, 6.02, 17.02], [4.7, 5.13, 17.14], [1.47, 4.46, 17.31], [3.4, 3.57, 17.43], [3.21, 1.55, 17.57], [-0.03, 5.87, 17.88], [1.23, 2.46, 18.09], [5.15, 1.66, 18.46], [4.5, 5.53, 19.13], [1.71, 4.75, 19.51], [2.98, 1.32, 19.71], [6.44, 5.65, 20.02], [6.23, 3.63, 20.14], [1.47, 2.73, 20.28], [4.95, 2.07, 20.46], [0.18, 1.17, 20.55], [3.21, 5.65, 20.71], [3.44, 3.46, 21.02], [4.71, 0.05, 21.26], [5.16, 5.82, 21.62], [1.25, 3.15, 22.26], [5.19, 2.29, 22.6], [2.96, 5.39, 22.82], [3.22, 3.23, 23.2], [3.08, 1.2, 23.48], [5.02, 0.32, 23.36], [4.93, 6.14, 23.6], [0.24, 5.33, 23.85], [0.04, 3.23, 23.88], [0.19, 1.05, 24.08], [4.78, 4.16, 24.21], [1.9, 3.32, 24.73], [0.87, 8.64, 6.54], [4.61, 7.81, 6.99], [2.6, 10.99, 7.09], [2.61, 8.76, 7.44], [2.46, 6.66, 7.49], [0.97, 12.38, 7.71], [4.37, 11.67, 8.0], [6.29, 10.79, 7.65], [6.2, 8.75, 7.97], [6.42, 6.61, 8.5], [4.22, 9.7, 8.7], [1.43, 8.91, 9.03], [0.74, 12.64, 9.67], [4.67, 11.94, 10.06], [5.95, 8.53, 10.27], [2.68, 12.87, 10.6], [2.51, 10.83, 10.75], [4.45, 9.9, 10.84], [1.2, 9.27, 11.03], [3.14, 8.35, 11.14], [6.16, 12.84, 11.3], [6.41, 10.67, 11.6], [0.97, 7.25, 11.81], [1.39, 12.96, 12.18], [4.24, 10.32, 12.85], [1.45, 9.53, 13.22], [5.93, 12.62, 13.43], [6.17, 10.44, 13.74], [5.98, 8.41, 13.88], [1.21, 7.53, 14.0], [4.68, 6.86, 14.17], [3.14, 12.47, 14.29], [2.94, 10.45, 14.43], [3.19, 8.26, 14.74], [0.97, 11.36, 14.95], [4.88, 10.57, 15.32], [1.02, 7.92, 15.99], [4.93, 7.13, 16.36], [2.71, 10.23, 16.57], [2.96, 8.04, 16.88], [5.98, 12.52, 17.02], [1.21, 11.63, 17.14], [4.68, 10.96, 17.31], [-0.08, 10.08, 17.43], [6.43, 8.05, 17.57], [3.19, 12.37, 17.88], [4.45, 8.96, 18.09], [1.66, 8.17, 18.46], [1.02, 12.03, 19.13], [4.92, 11.25, 19.5], [6.19, 7.82, 19.71], [2.95, 12.15, 20.01], [2.75, 10.14, 20.14], [4.69, 9.23, 20.28], [1.46, 8.58, 20.46], [3.4, 7.67, 20.56], [6.42, 12.15, 20.71], [-0.05, 9.97, 21.01], [1.23, 6.56, 21.27], [1.67, 12.34, 21.62], [4.46, 9.65, 22.25], [1.7, 8.82, 22.6], [6.18, 11.9, 22.81], [6.43, 9.74, 23.21], [6.29, 7.7, 23.47], [1.53, 6.83, 23.35], [1.45, 12.65, 23.59], [3.44, 11.82, 23.76], [3.24, 9.74, 23.86], [3.39, 7.56, 24.08], [1.27, 10.68, 24.25], [5.09, 9.85, 24.71], [4.65, 11.07, 36.6], [2.65, 10.42, 34.63], [4.66, 11.08, 32.62], [2.66, 10.44, 30.62], [4.67, 11.06, 28.58], [2.6, 10.4, 26.75], [6.21, 0.66, 36.6], [4.21, 0.01, 34.63], [6.21, 0.67, 32.62], [4.22, 0.03, 30.62], [6.21, 0.68, 28.64], [4.27, 0.04, 26.54], [1.94, 12.38, 36.6], [-0.05, 11.72, 34.63], [1.95, 12.38, 32.62], [-0.06, 11.74, 30.62], [1.99, 12.39, 28.65], [-0.06, 11.79, 26.69], [4.79, 4.57, 36.6], [2.79, 3.92, 34.63], [4.79, 4.58, 32.62], [2.79, 3.92, 30.62], [4.77, 4.55, 28.59], [2.81, 4.0, 26.67], [0.79, 3.27, 36.6], [5.5, 2.62, 34.63], [0.8, 3.27, 32.62], [5.5, 2.63, 30.61], [0.8, 3.28, 28.58], [5.56, 2.58, 26.62], [3.5, 1.97, 36.6], [1.5, 1.31, 34.63], [3.5, 1.97, 32.62], [1.5, 1.34, 30.62], [3.5, 1.98, 28.61], [1.6, 1.21, 26.64], [6.07, 7.17, 36.6], [4.07, 6.52, 34.63], [6.08, 7.18, 32.62], [4.08, 6.52, 30.62], [6.1, 7.19, 28.65], [4.11, 6.52, 26.62], [2.08, 5.87, 36.6], [0.08, 5.22, 34.63], [2.08, 5.88, 32.62], [0.06, 5.22, 30.6], [2.08, 5.88, 28.63], [0.03, 5.3, 26.65], [0.66, 9.77, 36.6], [5.36, 9.12, 34.63], [0.66, 9.78, 32.62], [5.36, 9.13, 30.64], [0.65, 9.77, 28.68], [5.55, 8.98, 26.67], [3.37, 8.47, 36.6], [1.37, 7.82, 34.63], [3.37, 8.48, 32.62], [1.4, 7.81, 30.63], [3.4, 8.47, 28.63], [1.47, 7.78, 26.54]], "largest_force_eV_per_A": 0.018}, "notes_on_the_results": {"known_limit": "Against measurements of liquid metals on crystals with a gap, this method's works of separation did worse than predicting no change. They are those of ideal, clean faces, and can be many times the measured ones, above all on diamond, SiC and nitrides. "}, "run_times": ["structure search with the learned potential PET-MAD and D3 (204 atoms): 393 s on 16 vCPUs (AMD EPYC).", "r²SCAN+rVV10 potentials and edges of a bulk crystal in our DFT code (12 atoms): 13 s on 16 vCPUs (AMD EPYC).", "HSE06 band edges of a bulk crystal in our DFT code (12 atoms): 9 s on 16 vCPUs (AMD EPYC).", "r²SCAN+rVV10 relaxation of a slab in our DFT code, 3 runs (60 to 204 atoms): 68 to 1,548 s each on 16 vCPUs (AMD EPYC, Intel Xeon).", "r²SCAN+rVV10 single point of a slab in our DFT code (204 atoms): 745 s on 60 vCPUs (AMD EPYC).", "r²SCAN+rVV10 single point of a slab in our DFT code, 2 runs (60 to 144 atoms): 52 to 347 s each on 16 vCPUs (AMD EPYC)."]}